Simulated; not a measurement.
{"series": "The size of Ti on a site of Hf in crystals with a gap, at the charge -2", "what_changes": "the host", "about": "These values are gathered from the members' own records, and the series may have further members that aren't given here. A pair of members is compared in the methods that have both. The methods disagree on it if two put it in opposite orders, each by more than any stated margin, and it's otherwise too close to tell if one is within that margin. Signs are counted likewise. A percentage is null where the mean size is within the margin. Agreement between methods doesn't show that they're right.", "quantities": [{"quantity": "the relaxation volume with the Fermi level tied to the valence band's edge, in Å³", "methods_and_checks": ["Plane-wave PAW DFT, from supercells' stresses, with each method on its own lattice. Against measurements, and as a share of their mean size, HSE06 missed the volumes of 12 dopants in Si, Ge, GaAs and diamond by 20% on average, the pressure shifts of 16 levels in Si, Ge, GaAs and InP by 19%, and the traceless dipoles of 6 defects in Si and diamond by 26%, with every clear sign right. Most of those levels' shifts are largely the band's own. No other host was checked, and so no oxide or nitride."], "members": [{"member": "polar Hf0.5Zr0.5O2 with its cations ordered", "HSE06": 3.8, "DD-r²SCAN": 4.3, "r²SCAN": 3.2}, {"member": "polar orthorhombic HfO2", "HSE06": 4.1, "DD-r²SCAN": 4.5, "r²SCAN": 3.6}, {"member": "zircon-type HfSiO4", "HSE06": 6.8, "DD-r²SCAN": 6.6, "r²SCAN": 6.2}], "agreement": {"margin": 0.7, "all methods": {"on_each_member's_sign": {"agree": 3, "disagree": 0}, "on_each_pair's_order": {"agree": 2, "disagree": 0, "too_close_to_tell": 1}}, "DD-r²SCAN against HSE06": {"on_each_member's_sign": {"agree": 3, "disagree": 0}, "on_each_pair's_order": {"agree": 2, "disagree": 0, "too_close_to_tell": 1}, "mean_difference": 0.233, "mean_absolute_difference_as_percent_of_the_mean_size": 7.5, "mean_absolute_difference_in_changes_between_members_as_percent_of_their_mean_size": 23.3}, "r²SCAN against HSE06": {"on_each_member's_sign": {"agree": 3, "disagree": 0}, "on_each_pair's_order": {"agree": 2, "disagree": 0, "too_close_to_tell": 1}, "mean_difference": -0.567, "mean_absolute_difference_as_percent_of_the_mean_size": 11.6, "mean_absolute_difference_in_changes_between_members_as_percent_of_their_mean_size": 3.3}}}]}